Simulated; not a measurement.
{"series": "Ordered monolayers: O–H* + R–Si(OH)₃ → O–Si(OH)₂R* + H₂O; hydroxylated α-Al₂O₃(0001), with 15.3 bridging OH per nm²; 3.41 molecules per nm²", "what_changes": "the tail", "about": "These values are gathered from the members' own records, and the series may have further members that aren't given here. A pair of members is compared in the methods that have both. The methods disagree on it if two put it in opposite orders, each by more than any stated margin, and it's otherwise too close to tell if one is within that margin. Signs are counted likewise. A percentage is null where the mean size is within the margin. Agreement between methods doesn't show that they're right.", "quantities": [{"quantity": "the energy of the equation, per molecule, in eV", "methods_and_checks": ["Plane-wave PAW DFT in VASP 6.6.1, at 0 K with no vibrations. rev-vdW-DF2 relaxed the structures, and r²SCAN+rVV10, optB88-vdW and BEEF-vdW are single points on those. These calculations missed our marks against measured monolayers, as their changes of work function are off by 69 to 87%, mostly too negative, and their energies are unchecked. A second, harder search of 55 random layers found a packing over 0.1 eV lower for 3 of them, by up to 0.3 eV (16%). It moved their changes of work function, which depend strongly on the packing, by about 0.14 eV (12%) on average, and by up to 1.6 eV."], "members": [{"member": "R = ethyl", "rev-vdW-DF2": -0.68, "r²SCAN+rVV10": -0.69, "optB88-vdW": -0.82, "BEEF-vdW": -0.21}, {"member": "R = butyl", "rev-vdW-DF2": -0.75, "r²SCAN+rVV10": -0.77, "optB88-vdW": -0.94, "BEEF-vdW": -0.23}, {"member": "R = 1H,1H,2H,2H-perfluorohexyl", "rev-vdW-DF2": -0.8, "r²SCAN+rVV10": -0.93, "optB88-vdW": -1.17, "BEEF-vdW": -0.44}, {"member": "R = pentafluorophenyl", "note": "This layer is overcrowded: in rev-vdW-DF2 that of 2.56 per nm², at -0.58 eV a molecule, is lower even per area.", "rev-vdW-DF2": -0.32, "r²SCAN+rVV10": -0.44, "optB88-vdW": -0.61, "BEEF-vdW": 0.18}, {"member": "R = phenyl", "rev-vdW-DF2": -0.48, "r²SCAN+rVV10": -0.53, "optB88-vdW": -0.71, "BEEF-vdW": 0.09}, {"member": "R = octyl", "rev-vdW-DF2": -1.01, "r²SCAN+rVV10": -1.05, "optB88-vdW": -1.37}, {"member": "R = 1H,1H,2H,2H-perfluorodecyl", "rev-vdW-DF2": -0.96, "r²SCAN+rVV10": -1.22, "optB88-vdW": -1.57, "BEEF-vdW": -0.69}, {"member": "R = 11-aminoundecyl", "rev-vdW-DF2": -1.31, "r²SCAN+rVV10": -1.33, "BEEF-vdW": -0.74}, {"member": "R = 11-hydroxyundecyl", "rev-vdW-DF2": -1.26, "r²SCAN+rVV10": -1.29, "optB88-vdW": -1.71, "BEEF-vdW": -0.7}, {"member": "R = undec-10-enyl", "rev-vdW-DF2": -1.16, "r²SCAN+rVV10": -1.17, "optB88-vdW": -1.58, "BEEF-vdW": -0.6}, {"member": "R = undecyl", "rev-vdW-DF2": -1.28, "r²SCAN+rVV10": -1.32, "optB88-vdW": -1.73, "BEEF-vdW": -0.6}, {"member": "R = 12,12,12-trifluorododecyl", "rev-vdW-DF2": -1.4, "r²SCAN+rVV10": -1.45, "optB88-vdW": -1.91, "BEEF-vdW": -0.78}, {"member": "R = biphenyl-4-yl", "rev-vdW-DF2": -0.78, "r²SCAN+rVV10": -0.84, "optB88-vdW": -1.13, "BEEF-vdW": -0.18}, {"member": "R = dodecyl", "rev-vdW-DF2": -1.33, "r²SCAN+rVV10": -1.38, "optB88-vdW": -1.83, "BEEF-vdW": -0.68}, {"member": "R = octadecyl", "rev-vdW-DF2": -1.81, "r²SCAN+rVV10": -1.83, "optB88-vdW": -2.49, "BEEF-vdW": -1.18}]}, {"quantity": "the change of work function, in eV", "methods_and_checks": ["Plane-wave PAW DFT in VASP 6.6.1, at 0 K with no vibrations. rev-vdW-DF2 relaxed the structures, and r²SCAN+rVV10, optB88-vdW and BEEF-vdW are single points on those. These calculations missed our marks against measured monolayers, as their changes of work function are off by 69 to 87%, mostly too negative, and their energies are unchecked. A second, harder search of 55 random layers found a packing over 0.1 eV lower for 3 of them, by up to 0.3 eV (16%). It moved their changes of work function, which depend strongly on the packing, by about 0.14 eV (12%) on average, and by up to 1.6 eV."], "members": [{"member": "R = ethyl", "rev-vdW-DF2": 1.42, "r²SCAN+rVV10": 1.49, "optB88-vdW": 1.43, "BEEF-vdW": 1.45}, {"member": "R = butyl", "rev-vdW-DF2": 1.61, "r²SCAN+rVV10": 1.67, "optB88-vdW": 1.61, "BEEF-vdW": 1.63}, {"member": "R = 1H,1H,2H,2H-perfluorohexyl", "rev-vdW-DF2": 1.29, "r²SCAN+rVV10": 1.35, "optB88-vdW": 1.3, "BEEF-vdW": 1.34}, {"member": "R = pentafluorophenyl", "note": "This layer is overcrowded: in rev-vdW-DF2 that of 2.56 per nm², at -0.58 eV a molecule, is lower even per area.", "rev-vdW-DF2": 1.84, "r²SCAN+rVV10": 1.87, "optB88-vdW": 1.85, "BEEF-vdW": 1.89}, {"member": "R = phenyl", "rev-vdW-DF2": 0.31, "r²SCAN+rVV10": 0.35, "optB88-vdW": 0.31, "BEEF-vdW": 0.34}, {"member": "R = octyl", "rev-vdW-DF2": 1.74, "r²SCAN+rVV10": 1.81, "optB88-vdW": 1.75, "BEEF-vdW": 1.76}, {"member": "R = 1H,1H,2H,2H-perfluorodecyl", "rev-vdW-DF2": 1.7, "optB88-vdW": 1.71, "BEEF-vdW": 1.74}, {"member": "R = 11-aminoundecyl", "rev-vdW-DF2": 1.0, "r²SCAN+rVV10": 1.05, "optB88-vdW": 1.01, "BEEF-vdW": 1.04}, {"member": "R = 11-hydroxyundecyl", "rev-vdW-DF2": 1.78, "r²SCAN+rVV10": 1.82, "optB88-vdW": 1.79, "BEEF-vdW": 1.8}, {"member": "R = undec-10-enyl", "rev-vdW-DF2": 1.85, "r²SCAN+rVV10": 1.92, "optB88-vdW": 1.85, "BEEF-vdW": 1.86}, {"member": "R = undecyl", "rev-vdW-DF2": 1.75, "r²SCAN+rVV10": 1.82, "optB88-vdW": 1.76}, {"member": "R = 12,12,12-trifluorododecyl", "rev-vdW-DF2": 2.68, "r²SCAN+rVV10": 2.76, "optB88-vdW": 2.7, "BEEF-vdW": 2.71}, {"member": "R = biphenyl-4-yl", "rev-vdW-DF2": 0.53, "r²SCAN+rVV10": 0.58, "optB88-vdW": 0.53, "BEEF-vdW": 0.57}, {"member": "R = dodecyl", "rev-vdW-DF2": 1.31, "r²SCAN+rVV10": 1.38, "optB88-vdW": 1.32, "BEEF-vdW": 1.33}, {"member": "R = octadecyl", "rev-vdW-DF2": 1.0, "r²SCAN+rVV10": 1.05, "optB88-vdW": 1.0, "BEEF-vdW": 1.01}]}]}